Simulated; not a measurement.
{"property": "capture of carriers at a defect's level", "host": "4H-SiC", "formula": "SiC", "space_group": "P6_3mc", "defect": "P on a site of Si next to P on a site of Si", "symbol": "P_Si–P_Si", "level": "(+1/0)", "method": "Every value is calculated by DFT, and not measured, in a plane-wave PAW program. The cell has 160 sites, on r²SCAN's lattice. Each charge's start came from a search of many sites, shapes and spins in r²SCAN and HSE06, on an earlier build. HSE06 relaxed those starts. To find two states that a downhill path joins, one charge's structure is then given the other charge and relaxed. There is no spin–orbit coupling, dispersion term, vibrational entropy or narrowing of the gap by vibrations.", "no_result_in_HSE06": "P_Si–P_Si(+1) has a carrier that is spread over the cell. When the lowest P_Si–P_Si(0) was given a hole, a carrier stayed spread over the cell as it relaxed. No two localised states with their level in the gap were obtained. So it has no curves, which doesn't show that the real defect lacks this level.", "run_times": ["HSE06 relaxation and search for lower electronic states in the DFT code, 3 runs (160 atoms): 19 to 39 s each on one H100."]}